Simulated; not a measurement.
{"formula": "MnFe5Rh6", "space_group": "Cmmm", "property": "plasma frequency and Fermi velocity", "method": {"name": "r²SCAN", "program": "The DFT code and BoltzTraP2 26.3.1", "known_error": "In our tests on 28 metals, its plasma frequencies missed the measured ones by 13% in the median and were mostly too high, most of all in the magnets Fe and FeSn, at 1.7 and 2.6 times the measured."}, "notes": ["BoltzTraP2 interpolated the bands from 1463 irreducible k-points. The sums over the Fermi surface are at 300 K, without spin–orbit coupling. The plasma frequency is Drude's, unscreened. All electrons are taken to have one mean free path λ, which isn't calculated. Correlations that make electrons heavier are left out.", "These are the figures of the magnetic order that is given, and can change much with that order.", "The remaining notes are on the crystal's structure and ground state.", "r²SCAN can give a metal moments that are too large, or that the real one lacks, and can choose the wrong order."], "caution": "The crystal's structure or ground state is in some doubt; see the notes after the results.", "values": {"plasma_frequency_eV": 4.93, "rms_fermi_velocity_1e5_m_per_s": 4.63, "resistivity_times_mean_free_path_1e-16_ohm_m2": 14.2, "lowest_plasma_frequency_eV": 4.8, "highest_plasma_frequency_eV": 5.09, "resistivity_times_mean_free_path_along_best_axis_1e-16_ohm_m2": 12.2, "resistivity_times_mean_free_path_along_worst_axis_1e-16_ohm_m2": 17.1, "spin_polarisation_of_current_percent": 67}, "structure": {"cell": {"a": 4.25, "b": 12.752, "c": 6.004}, "sites": [["Mn", "2a", 0, 0, 0], ["Fe", "2d", 0, 0, 0.5], ["Fe", "4i", 0, 0.3345, 0], ["Fe", "4j", 0, 0.3332, 0.5], ["Rh", "4l", 0, 0.5, 0.2544], ["Rh", "8n", 0, 0.1683, 0.252]], "relaxed_in": "r²SCAN", "starting_structure": "a guess, made by putting other elements into another crystal's structure, and relaxing or resizing it with learned potentials"}, "ground_state": {"method": "r²SCAN", "program": "dft", "energy_above_hull_meV_per_atom": 0, "magnetic_order": "ferromagnetic"}, "notes_on_the_results": {"notes": ["The plasma frequency is 5.09 eV along c, 4.89 along a and 4.80 along b, with a root mean square of 4.93.", "The resistivity times λ is 12.2 × 10⁻¹⁶ Ω m² along c, 14.0 along a and 17.1 along b, with a harmonic mean of 14.2.", "The mean plasma frequency is 4.50 eV for the majority spin and 2.00 eV for the minority spin, which add in squares. In these sums the two spins have 0.08 and 0.51 states per eV and atom, with root-mean-square velocities of 11.3 and 2.03 × 10⁵ m/s. With one relaxation time, the current's spin polarisation is 67%, in favour of the majority spin.", "The remaining notes are on the crystal's structure and ground state.", "The ground state leaves out spin–orbit coupling, which is strong on Rh, and can change or remove the moments, and with them the order and any gap."]}, "run_times": {"this_property": ["r²SCAN single point with band energies, 15 runs (12 atoms, 540 k-points, spin-polarised): from 19 s (bands at 88 k-points) to 76 s (bands at 258 k-points) on 16 vCPUs, summing to 8.1 min.", "BoltzTraP2, band interpolation and Boltzmann transport, 4 runs (12 atoms, 18 bands): from 39 s (220 irreducible k-points) to 58 s (1,463 irreducible k-points) on 4 vCPUs (AMD EPYC), summing to 3.4 min.", "Together these used 2.4 vCPU-hours."]}}